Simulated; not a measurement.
{"material": "I4/mmm Ba₂ZnN₂(001) on Pna2₁ BiInO₃(110)", "family": "junctions of semiconductors and insulators", "design": {"substrate": "BiInO3", "film": "Ba2ZnN2", "fit": 1}, "method": "One abrupt interface between two stoichiometric slabs in vacuum, at 0 K, with the film strained to the substrate. Indices are on the axes of each space group's standard setting. Each crystal was relaxed beforehand in r²SCAN+rVV10 in VASP. The learned potential PET-MAD ranked its faces and endings, and with D3 chose the arrangement, and but for magnetic metals and some other magnets set the film's thinning and inner displacements and each slab's far face, which DFT holds as they are. r²SCAN+rVV10 in our DFT code (PAW, 480 eV, dipole correction) relaxed up to 6 Å on each side of the interface, and the same atoms of each slab alone, for up to three pairs of endings. The values are those of the pair with the highest work of separation less the cost of its two cuts, which is the potential's less what the bare slabs gain in DFT. Band edges are those of the unstrained bulk crystals in HSE06, plus any spin–orbit shift, lined up by the atoms' potentials in each slab's middle, and followed to the interface along any field there. The spin–orbit shifts of BiInO₃ are HSE06's own, on that build. They're how far the whole zone's edges move, against the mean potential, when the coupling is turned on. The spin–orbit shifts of Ba₂ZnN₂ are from r²SCAN in VASP.", "check_against_measurements": {"summary": "The valence offsets were compared with published measurements on 103 pairs, whatever face was measured, and the conduction offsets on 40, many of them derived from measured gaps. They were 0.91 and 0.93 eV off (root mean square). Half of the valence offsets were within 0.38 eV, but 19 missed by over 1 eV, and the worst by 3.9 eV. Sorted afterwards, those with a face that is said to be made neutral by a partly filled plane, or with a warning of a field, did no better than predicting no change, and those with a gap of over 6 eV were about 1.2 eV off. The work and the dipole are unchecked. About a fifth of the library was added after this comparison: most of its magnets, ordered alloys and semimetals, every crystal of over 24 atoms, and those with Pr, Nd or a noble gas.", "properties": {"valence offset": {"bar": "missed, with a mean error in a change of 0.92 eV, against a bar of 0.35 and 1.76 for predicting no change", "least_change_taken_as_resolved": "0.95 eV"}, "conduction offset": {"bar": "missed, with a mean error in a change of 0.70 eV, against a bar of 0.35 and 1.42 for predicting no change", "least_change_taken_as_resolved": "0.95 eV"}}}, "known_limit": "Our DFT code often warns that a k-mesh, which is shifted off Γ, lacks the crystal's symmetry. For 107 bulk crystals with that warning, the HSE06 gaps were within 0.1 eV of VASP's. Its effect on the slabs is untested.", "warnings": ["Nothing tests how far the two crystals would react in time, or whether this interface could be grown. Other faces, endings or oxygen contents can give very different values."], "caution": "Some of these results are doubtful; see the notes after them.", "substrate": {"formula": "BiInO3", "space_group": "Pna2_1", "lattice_lengths_A": [5.972, 5.618, 8.322], "face": "(110)", "cells_in_the_ending": 1, "outer_planes_before_relaxing": "Bi₂O₂, O₂ at 1.4 Å, O₂ at 1.7 Å, In₄O at 2.1 Å (the cut goes through a plane of Bi₄O₄, and leaves it partly filled, with Bi₂O₂)", "on_the_relaxed_bare_face": "each element's outermost atom lies at a depth of 0.0 Å for O, 0.0 Å for Bi and 1.9 Å for In", "hse06_gap_eV": 3.68, "r2scan_rvv10_gap_without_spin_orbit_coupling_eV": 3.42, "spin_orbit_coupling_included": true, "bare_ionisation_energy_eV": 5.93, "bare_electron_affinity_eV": 2.26}, "film": {"formula": "Ba2ZnN2", "space_group": "I4/mmm", "lattice_lengths_A": [4.146, 4.146, 12.914], "face": "(001)", "cells_in_the_ending": 1, "outer_planes_before_relaxing": "BaN, Zn at 2.0 Å", "on_the_relaxed_bare_face": "each element's outermost atom lies at a depth of 0.0 Å for Ba, 0.6 Å for N and 2.3 Å for Zn", "note": "The lattice lengths are the unstrained crystal's, and the bare levels the strained film's.", "hse06_gap_eV": 1.18, "r2scan_rvv10_gap_without_spin_orbit_coupling_eV": 0.67, "spin_orbit_coupling_included": true, "bare_ionisation_energy_eV": 2.33, "bare_electron_affinity_eV": 1.15}, "fit": "4 cells of Ba₂ZnN₂(001) on 1 of BiInO₃(110), with [100] along [1-10], in 68.2 Å² and 180 atoms; the film is strained by +0.4% and −1.1% in the plane and +0.5% along its normal", "values": {"valence_offset_eV": 1.51, "conduction_offset_eV": -0.98, "work_of_separation_J_per_m2": 1.26, "shortest_distance_across_A": 2.17, "interface_dipole_eV": -2.12, "alignment": "straddling (type I), with the lower conduction edge in Ba₂ZnN₂ and the higher valence edge in Ba₂ZnN₂"}, "standard_errors": {}, "definitions": {"valence_offset_eV": "The film's valence edge less the substrate's.", "conduction_offset_eV": "The film's conduction edge less the substrate's.", "work_of_separation_J_per_m2": "The energy to part the interface into two relaxed slabs, with the film still strained.", "shortest_distance_across_A": "The shortest distance between an atom of the substrate and one of the film.", "interface_dipole_eV": "How far joining raises the film's levels against the substrate's, from where a common vacuum level puts them."}, "search": ["the learned potential PET-MAD, with D3's dispersion, relaxed 30 placings of 3 pairs of endings, and has a work of separation of 1.16 J/m² for this one", "BiInO₃ ends, before relaxing and in one cell of its face, in Bi₂O₂, O₂ at 1.4 Å, O₂ at 1.7 Å, In₄O at 2.1 Å (the cut goes through a plane of Bi₄O₄, and leaves it partly filled, with Bi₂O₂)", "Ba₂ZnN₂ ends, before relaxing and in one cell of its face, in BaN, Zn at 2.0 Å"], "other_endings": ["in the same DFT with BiInO₃ ending in another arrangement of the same planes, which ranks 0.20 J/m² behind: valence offset +1.73 eV, conduction offset −0.76 eV, dipole −2.21 eV and work of separation 1.18 J/m², with a bare ionisation energy of 6.25 eV for BiInO₃ and N–Bi nearest across (its joined cell's furthest atom, of Ba, moved 1.31 Å; less sure, for next to no gap in the joined cell, states deep in a bare slab's gap and a rearranged joined cell)", "in the same DFT with BiInO₃ ending in BiO₂, Bi at 0.5 Å, O₂ at 1.6 Å, O₂ at 1.9 Å (the cut goes through a plane of Bi₂O₄, and leaves it partly filled, with BiO₂), which ranks 0.34 J/m² behind: valence offset +2.55 eV, conduction offset +0.05 eV, dipole −1.29 eV and work of separation 0.94 J/m², with a bare ionisation energy of 6.15 eV for BiInO₃ and N–Bi nearest across (its joined cell's furthest atom, of N, moved 0.79 Å; less sure, for next to no gap in the joined cell and states deep in a bare slab's gap)"], "bonding": "shortest distance across 2.17 Å (N–Bi, the film's atom first); contacts within 1.17 times their covalent radii and 0.7 Å of both atoms' shortest: N–Bi 2.9 per nm² at 2.17–2.23 Å, Ba–O 5.9 per nm² at 2.45–2.54 Å", "structure": {"cell_A": [[8.199, 0.0, 0.0], [0.0, 8.322, 0.0], [0.0, 0.0, 60.48]], "symbols": "O O Bi Bi O O O O In In In In O O O O Bi Bi O O O O Bi Bi O O O O In In In In O O O O Bi Bi O O O O Bi Bi O O O O In In In In O O O O Bi Bi O O O O Bi Bi O O O O In In In In O O O O Bi Bi O O O O Bi Bi O O O O In In In In O O O O Bi Bi O O Ba N Zn N Ba Ba N Zn N Ba Ba N Zn N Ba Ba N Zn N Ba Ba N Zn N Ba Ba N Zn N Ba Ba N Zn N Ba Ba N Zn N Ba Ba N Zn N Ba Ba N Zn N Ba Ba N Zn N Ba Ba N Zn N Ba Ba N Zn N Ba Ba N Zn N Ba Ba N Zn N Ba Ba N Zn N Ba", "substrate_atoms": 100, "positions_from_the_learned_potential_A": [[3.09, 5.42, 7.09], [2.35, 2.66, 7.28], [1.26, 4.36, 7.11], [4.95, 4.16, 7.41], [5.38, 6.03, 8.31], [7.08, 3.83, 8.31], [5.21, 1.3, 8.85], [2.62, 8.1, 9.11], [3.25, 6.17, 9.07], [7.19, 1.91, 9.17], [7.24, 5.92, 9.23], [3.1, 1.83, 9.02], [3.98, 3.89, 9.31], [1.12, 5.33, 9.1], [7.49, 8.0, 9.67], [0.99, 1.92, 9.85], [1.2, 8.31, 10.83], [5.25, 0.14, 10.83], [6.73, 5.25, 11.16], [6.45, 1.98, 11.2], [3.69, 6.0, 11.15], [3.46, 1.42, 11.21], [4.79, 4.1, 11.42], [0.74, 4.08, 11.55], [0.89, 6.05, 12.48], [2.62, 3.88, 12.67], [0.85, 1.2, 12.82], [6.38, 8.03, 12.95], [7.02, 6.02, 13.22], [2.92, 1.86, 13.22], [2.93, 6.02, 13.22], [7.02, 1.86, 13.23], [7.67, 3.87, 13.5], [4.99, 5.37, 13.63], [3.16, 8.03, 13.88], [4.95, 1.94, 13.94], [5.1, 8.31, 15.02], [1.01, 8.31, 15.03], [2.39, 5.37, 15.22], [2.08, 1.94, 15.25], [7.62, 6.1, 15.29], [7.3, 1.2, 15.32], [0.49, 4.15, 15.5], [4.6, 4.15, 15.52], [4.75, 6.1, 16.6], [6.54, 3.87, 16.66], [4.7, 1.2, 16.91], [2.03, 8.03, 17.04], [2.67, 6.02, 17.31], [6.77, 1.86, 17.31], [6.78, 6.02, 17.32], [2.67, 1.86, 17.32], [3.32, 3.87, 17.59], [0.64, 5.37, 17.72], [7.01, 8.03, 17.97], [0.6, 1.94, 18.04], [0.75, 8.31, 19.12], [4.86, 8.31, 19.13], [6.24, 5.37, 19.32], [5.93, 1.94, 19.34], [3.27, 6.1, 19.38], [2.95, 1.2, 19.41], [4.34, 4.15, 19.6], [0.25, 4.15, 19.61], [0.4, 6.1, 20.69], [2.19, 3.87, 20.75], [0.35, 1.2, 21.0], [5.88, 8.03, 21.13], [6.52, 6.02, 21.41], [2.42, 1.86, 21.41], [2.43, 6.02, 21.41], [6.52, 1.86, 21.41], [7.17, 3.87, 21.69], [4.49, 5.37, 21.81], [2.69, 8.03, 22.04], [4.47, 1.88, 22.16], [4.6, 8.22, 23.14], [0.55, 8.24, 23.21], [1.86, 5.45, 23.4], [1.58, 1.89, 23.45], [7.05, 6.12, 23.49], [6.86, 1.14, 23.59], [0.06, 4.23, 23.77], [3.99, 4.16, 23.75], [4.22, 6.07, 24.81], [5.95, 3.85, 24.91], [4.28, 1.07, 25.14], [1.43, 8.07, 25.19], [2.13, 5.97, 25.59], [6.17, 1.88, 25.41], [6.25, 5.88, 25.51], [2.31, 1.77, 25.45], [2.65, 3.83, 25.56], [0.09, 5.36, 25.8], [5.89, 6.69, 27.36], [6.94, 1.39, 27.21], [0.34, 8.15, 27.6], [4.27, 8.08, 27.72], [2.64, 6.67, 27.51], [1.84, 1.37, 27.45], [4.35, 4.02, 53.39], [6.4, 1.94, 52.99], [6.39, 1.94, 51.19], [6.38, 1.95, 49.37], [0.23, 8.18, 49.22], [6.39, 1.94, 46.78], [0.24, 8.18, 46.59], [4.34, 4.02, 44.77], [4.34, 4.02, 42.94], [6.39, 1.94, 42.75], [4.34, 4.02, 40.29], [6.39, 1.94, 40.1], [6.39, 1.94, 38.28], [6.39, 1.94, 36.45], [0.24, 8.18, 36.26], [6.38, 1.93, 33.81], [0.22, 8.21, 33.47], [4.4, 4.0, 31.95], [0.26, 8.19, 29.82], [6.49, 2.1, 29.59], [0.25, 4.02, 53.39], [2.3, 1.94, 52.99], [2.29, 1.94, 51.19], [2.28, 1.95, 49.37], [4.33, 8.18, 49.22], [2.29, 1.94, 46.78], [4.34, 8.18, 46.59], [0.24, 4.02, 44.77], [0.24, 4.02, 42.94], [2.29, 1.94, 42.75], [0.24, 4.02, 40.29], [2.29, 1.94, 40.1], [2.29, 1.94, 38.28], [2.29, 1.94, 36.45], [4.34, 8.18, 36.26], [2.29, 1.94, 33.81], [4.32, 8.21, 33.52], [0.22, 3.99, 31.98], [4.39, 8.0, 29.89], [2.3, 2.13, 29.74], [4.35, 8.18, 53.39], [6.4, 6.1, 52.99], [6.39, 6.1, 51.19], [6.38, 6.11, 49.37], [0.23, 4.02, 49.22], [6.39, 6.1, 46.78], [0.24, 4.02, 46.59], [4.34, 8.18, 44.77], [4.34, 8.18, 42.94], [6.39, 6.1, 42.75], [4.34, 8.18, 40.29], [6.39, 6.1, 40.1], [6.39, 6.1, 38.28], [6.39, 6.1, 36.45], [0.24, 4.02, 36.26], [6.39, 6.11, 33.82], [0.21, 4.07, 33.78], [4.36, 8.13, 31.71], [0.27, 3.88, 30.21], [6.44, 5.83, 29.64], [0.25, 8.18, 53.39], [2.3, 6.1, 52.99], [2.29, 6.1, 51.19], [2.28, 6.11, 49.37], [4.33, 4.02, 49.22], [2.29, 6.1, 46.78], [4.34, 4.02, 46.59], [0.24, 8.18, 44.77], [0.24, 8.18, 42.94], [2.29, 6.1, 42.75], [0.24, 8.18, 40.29], [2.29, 6.1, 40.1], [2.29, 6.1, 38.28], [2.29, 6.1, 36.45], [4.34, 4.02, 36.26], [2.28, 6.1, 33.82], [4.31, 4.04, 33.76], [0.24, 8.2, 31.66], [4.45, 3.97, 30.18], [2.34, 5.82, 29.8]], "relaxed_positions_A": [[3.09, 5.42, 7.09], [2.35, 2.66, 7.28], [1.26, 4.36, 7.11], [4.95, 4.16, 7.41], [5.38, 6.03, 8.31], [7.08, 3.83, 8.31], [5.21, 1.3, 8.85], [2.62, 8.1, 9.11], [3.25, 6.17, 9.07], [7.19, 1.91, 9.17], [7.24, 5.92, 9.23], [3.1, 1.83, 9.02], [3.98, 3.89, 9.31], [1.12, 5.33, 9.1], [7.49, 8.0, 9.67], [0.99, 1.92, 9.85], [1.2, 8.31, 10.83], [5.25, 0.14, 10.83], [6.73, 5.25, 11.16], [6.45, 1.98, 11.2], [3.69, 6.0, 11.15], [3.46, 1.42, 11.21], [4.79, 4.1, 11.42], [0.74, 4.08, 11.55], [0.89, 6.05, 12.48], [2.62, 3.88, 12.67], [0.85, 1.2, 12.82], [6.38, 8.03, 12.95], [7.02, 6.02, 13.22], [2.92, 1.86, 13.22], [2.93, 6.02, 13.22], [7.02, 1.86, 13.23], [7.67, 3.87, 13.5], [4.99, 5.37, 13.63], [3.16, 8.03, 13.88], [4.95, 1.94, 13.94], [5.1, 8.31, 15.02], [1.01, 8.31, 15.03], [2.39, 5.37, 15.22], [2.08, 1.94, 15.25], [7.62, 6.1, 15.29], [7.3, 1.2, 15.32], [0.49, 4.15, 15.5], [4.6, 4.15, 15.52], [4.75, 6.1, 16.6], [6.54, 3.87, 16.66], [4.7, 1.2, 16.91], [2.03, 8.03, 17.04], [2.67, 6.02, 17.31], [6.77, 1.86, 17.31], [6.78, 6.02, 17.32], [2.67, 1.86, 17.32], [3.32, 3.87, 17.59], [0.64, 5.37, 17.72], [7.01, 8.03, 17.97], [0.6, 1.94, 18.04], [0.75, 8.31, 19.12], [4.86, 8.31, 19.13], [6.24, 5.37, 19.32], [5.93, 1.94, 19.34], [3.27, 6.1, 19.38], [2.95, 1.2, 19.41], [4.34, 4.15, 19.6], [0.25, 4.15, 19.61], [0.4, 6.1, 20.69], [2.19, 3.87, 20.75], [0.35, 1.2, 21.0], [5.88, 8.03, 21.13], [6.52, 6.02, 21.41], [2.42, 1.86, 21.41], [2.43, 6.02, 21.41], [6.52, 1.86, 21.41], [7.17, 3.87, 21.69], [4.49, 5.37, 21.81], [2.69, 8.03, 22.03], [4.47, 1.87, 22.15], [4.6, 8.22, 23.13], [0.55, 8.25, 23.21], [1.85, 5.46, 23.4], [1.59, 1.89, 23.44], [7.04, 6.11, 23.49], [6.86, 1.12, 23.59], [0.06, 4.24, 23.76], [4.0, 4.16, 23.76], [4.22, 6.07, 24.81], [5.93, 3.85, 24.95], [4.27, 1.07, 25.14], [1.43, 8.06, 25.19], [2.14, 5.97, 25.59], [6.17, 1.88, 25.4], [6.25, 5.88, 25.51], [2.31, 1.77, 25.45], [2.65, 3.83, 25.56], [0.09, 5.37, 25.8], [5.87, 6.69, 27.36], [6.94, 1.38, 27.2], [0.33, 8.16, 27.59], [4.26, 8.09, 27.72], [2.66, 6.68, 27.51], [1.81, 1.38, 27.45], [4.35, 4.01, 53.42], [6.4, 1.93, 53.03], [6.4, 1.93, 51.22], [6.39, 1.93, 49.41], [0.24, 8.17, 49.26], [6.39, 1.93, 46.82], [0.24, 8.17, 46.63], [4.34, 4.01, 44.8], [4.34, 4.01, 42.98], [6.39, 1.93, 42.79], [4.34, 4.01, 40.33], [6.39, 1.93, 40.14], [6.39, 1.93, 38.31], [6.39, 1.93, 36.49], [0.24, 8.17, 36.29], [6.39, 1.93, 33.82], [0.24, 8.17, 33.47], [4.39, 3.98, 31.96], [0.24, 8.2, 29.82], [6.49, 2.12, 29.59], [0.26, 4.01, 53.42], [2.3, 1.93, 53.03], [2.3, 1.93, 51.22], [2.29, 1.93, 49.41], [4.34, 8.17, 49.26], [2.29, 1.93, 46.82], [4.34, 8.17, 46.63], [0.24, 4.01, 44.8], [0.24, 4.01, 42.98], [2.29, 1.93, 42.79], [0.24, 4.01, 40.33], [2.29, 1.93, 40.14], [2.29, 1.93, 38.31], [2.29, 1.93, 36.49], [4.34, 8.17, 36.29], [2.3, 1.93, 33.83], [4.34, 8.2, 33.52], [0.23, 4.0, 31.98], [4.38, 8.0, 29.89], [2.28, 2.13, 29.74], [4.35, 8.17, 53.42], [6.4, 6.09, 53.03], [6.4, 6.09, 51.22], [6.39, 6.1, 49.41], [0.24, 4.01, 49.26], [6.39, 6.09, 46.82], [0.24, 4.01, 46.63], [4.34, 8.17, 44.8], [4.34, 8.17, 42.98], [6.39, 6.09, 42.79], [4.34, 8.17, 40.33], [6.39, 6.09, 40.14], [6.39, 6.09, 38.31], [6.39, 6.09, 36.49], [0.24, 4.01, 36.29], [6.4, 6.09, 33.83], [0.23, 4.03, 33.79], [4.35, 8.12, 31.71], [0.26, 3.96, 30.2], [6.41, 5.86, 29.66], [0.26, 8.17, 53.42], [2.3, 6.09, 53.03], [2.3, 6.09, 51.22], [2.29, 6.1, 49.41], [4.34, 4.01, 49.26], [2.29, 6.09, 46.82], [4.34, 4.01, 46.63], [0.24, 8.17, 44.8], [0.24, 8.17, 42.98], [2.29, 6.09, 42.79], [0.24, 8.17, 40.33], [2.29, 6.09, 40.14], [2.29, 6.09, 38.31], [2.29, 6.09, 36.49], [4.34, 4.01, 36.29], [2.29, 6.08, 33.84], [4.33, 4.02, 33.77], [0.24, 8.2, 31.66], [4.42, 3.93, 30.17], [2.34, 5.83, 29.79]], "largest_force_eV_per_A": 0.038}, "notes_on_the_results": {"warnings": ["BiInO₃'s bare levels, and so the dipole, are those of its partly filled plane, and may be far from a real surface's. So may the line-up, where the crystals hardly bond.", "Alone, the slab of Ba₂ZnN₂ has states deep in its gap, as a face that isn't fully reconstructed does. Its bare levels, the dipole and the work may therefore be far from a real surface's, and so may the line-up where the crystals hardly bond.", "The joined cell has next to no gap in r²SCAN, so the offsets depend on how the states there are filled.", "The joined cell has rearranged, moving an atom of O in BiInO₃ by 1.9 Å, and another search could end elsewhere.", "The crystals have begun to react or mix, and the values include that. These atoms have lost at least half of their shortest bonds to their own crystal, and are bonded to the other: 1 O of BiInO₃ (from In to Ba).", "The comparison with measurements had no search of the whole zone, and took every spin–orbit shift from r²SCAN, so it doesn't test how the edges of BiInO₃ are found here."]}, "run_times": ["structure search with the learned potential PET-MAD and D3 (180 atoms): 681 s on 16 vCPUs (AMD EPYC).", "r²SCAN+rVV10 potentials and edges of a bulk crystal in our DFT code, 2 runs (5 to 20 atoms): 5 to 10 s each on 16 vCPUs (AMD EPYC).", "HSE06 band edges of a bulk crystal in our DFT code (20 atoms): 13 s on 60 vCPUs (AMD EPYC).", "HSE06 band edges of a bulk crystal in our DFT code (5 atoms): 9 s on 16 vCPUs (Intel Xeon).", "r²SCAN+rVV10 relaxation of a slab in our DFT code, 4 runs (80 to 180 atoms): 245 to 3,490 s each on 16 vCPUs (AMD EPYC, Intel Xeon).", "r²SCAN+rVV10 single point of a slab in our DFT code, 3 runs (180 atoms): 790 to 1,042 s each on 60 vCPUs (Intel Xeon).", "r²SCAN+rVV10 relaxation of a slab in our DFT code, 3 runs (100 atoms): 79 to 115 s each on 16 vCPUs (AMD EPYC, Intel Xeon).", "r²SCAN+rVV10 single point of a slab in our DFT code, 3 runs (100 atoms): 103 to 142 s each on 16 vCPUs (Intel Xeon).", "r²SCAN+rVV10 single point of a slab in our DFT code (80 atoms): 336 s on 16 vCPUs (Intel Xeon).", "HSE06 band edges of BiInO₃, at listed points and over the zone, in our DFT code (20 atoms): 39 s on 16 vCPUs (Intel Xeon).", "HSE06 band edges of BiInO₃ over the zone, without and with spin–orbit coupling, each started from r²SCAN, in our DFT code (20 atoms): 426 s on 16 vCPUs (Intel Xeon).", "HSE06 band edges of Ba₂ZnN₂, at listed points and over the zone, in our DFT code (5 atoms): 12 s on 16 vCPUs (AMD EPYC)."]}